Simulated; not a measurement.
{"series": "Mn clusters on Ir(111)", "what_changes": "the number of atoms", "about": "These values are gathered from the members' own records, and the series may have further members that aren't given here. A pair of members is compared in the methods that have both. The methods disagree on it if two put it in opposite orders, each by more than any stated margin, and it's otherwise too close to tell if one is within that margin. Signs are counted likewise. A percentage is null where the mean size is within the margin. Agreement between methods doesn't show that they're right.", "quantities": [{"quantity": "binding of the last atom, against a lone adatom, in eV", "methods_and_checks": ["Slab DFT in our DFT code, on the lowest flat and heaped clusters that a search with learned potentials and DFT found. Each semilocal method relaxed those, and any hybrid's or VASP's values are single points. A positive binding is a gain. One that breaks or much stretches a bond of the slab counts as reacted, and is used only where no other was found, or where most clusters react. A cluster is heaped if an atom sits on top of others, or stands over 1.2 Å above one and clearly further from the slab, so an upright one counts. Any other is called flat, and can be tilted, puckered or even three-dimensional. Either may be a saddle. This method missed our own marks against measurements. In r²SCAN+rVV10, dimers' binding on metals had a median error of 47% (0.09 eV; always guessing the measured median gives 34%), too strong in 6 of 14, with the right sign in 10 of 11 changes over 0.1 eV. Lone atoms' binding, nearly all on metals, had a median error of 26% (0.53 eV; always guessing the measured median gives 15%), too strong in 21 of 26, with the right sign in 48 of 62 changes over 0.1 eV. Whether the flat cluster of six is the lower gave the observed wetting in 50 of 59 pairs, and wrongly said 'wets' in 9 and 'does not wet' in 0, while guessing that metals alone are wetted gets 50. No nitride, silica or passivated face was among these. The search can miss a form's lowest cluster, and the slab, its mesh or a sheet's cell can be too small. A search of twice the effort from another seed, on 25 random pairs whose surface mostly stays intact, ended over 0.1 eV lower for 8 of 129 structures and as much higher for 1 (by at most 1.2 eV, or 11% of that one's binding against free atoms). It found 6 forms that the first hadn't, and missed 3. With a denser mesh (and a metal one layer thicker) or a wider sheet, the binding per atom of 12 clusters of four against free atoms moved by at most 0.09 eV (2%). Heaped less flat moved by at most 0.11 eV (10% of its mean size), but for one case whose new search missed the lowest heap, by 2.0 eV."], "members": [{"member": "2 atoms", "r²SCAN+rVV10": -0.06, "RPBE": -0.02, "PBEsol": 0.02}, {"member": "3 atoms", "r²SCAN+rVV10": 0.15, "RPBE": 0.17, "PBEsol": 0.26}, {"member": "4 atoms", "r²SCAN+rVV10": -0.06, "RPBE": 0.02, "PBEsol": 0.12}, {"member": "5 atoms", "r²SCAN+rVV10": 0.17, "RPBE": 0.18, "PBEsol": 0.29}, {"member": "6 atoms", "r²SCAN+rVV10": 0.16, "RPBE": 0.17, "PBEsol": 0.28}], "agreement": {"margin": 0.05, "all methods": {"on_each_member's_sign": {"agree": 3, "disagree": 1, "too_close_to_tell": 1}, "on_each_pair's_order": {"agree": 6, "disagree": 0, "too_close_to_tell": 4}}, "RPBE against r²SCAN+rVV10": {"on_each_member's_sign": {"agree": 3, "disagree": 0, "too_close_to_tell": 2}, "on_each_pair's_order": {"agree": 6, "disagree": 0, "too_close_to_tell": 4}, "mean_difference": 0.032, "mean_absolute_difference_as_percent_of_the_mean_size": 26.7, "mean_absolute_difference_in_changes_between_members_as_percent_of_their_mean_size": 25.0}, "PBEsol against r²SCAN+rVV10": {"on_each_member's_sign": {"agree": 3, "disagree": 1, "too_close_to_tell": 1}, "on_each_pair's_order": {"agree": 6, "disagree": 0, "too_close_to_tell": 4}, "mean_difference": 0.122, "mean_absolute_difference_as_percent_of_the_mean_size": 101.7, "mean_absolute_difference_in_changes_between_members_as_percent_of_their_mean_size": 30.9}}}, {"quantity": "heaped less flat, for the whole cluster (positive if flat is lower), in eV", "methods_and_checks": ["Slab DFT in our DFT code, on the lowest flat and heaped clusters that a search with learned potentials and DFT found. Each semilocal method relaxed those, and any hybrid's or VASP's values are single points. A positive binding is a gain. One that breaks or much stretches a bond of the slab counts as reacted, and is used only where no other was found, or where most clusters react. A cluster is heaped if an atom sits on top of others, or stands over 1.2 Å above one and clearly further from the slab, so an upright one counts. Any other is called flat, and can be tilted, puckered or even three-dimensional. Either may be a saddle. This method missed our own marks against measurements. In r²SCAN+rVV10, dimers' binding on metals had a median error of 47% (0.09 eV; always guessing the measured median gives 34%), too strong in 6 of 14, with the right sign in 10 of 11 changes over 0.1 eV. Lone atoms' binding, nearly all on metals, had a median error of 26% (0.53 eV; always guessing the measured median gives 15%), too strong in 21 of 26, with the right sign in 48 of 62 changes over 0.1 eV. Whether the flat cluster of six is the lower gave the observed wetting in 50 of 59 pairs, and wrongly said 'wets' in 9 and 'does not wet' in 0, while guessing that metals alone are wetted gets 50. No nitride, silica or passivated face was among these. The search can miss a form's lowest cluster, and the slab, its mesh or a sheet's cell can be too small. A search of twice the effort from another seed, on 25 random pairs whose surface mostly stays intact, ended over 0.1 eV lower for 8 of 129 structures and as much higher for 1 (by at most 1.2 eV, or 11% of that one's binding against free atoms). It found 6 forms that the first hadn't, and missed 3. With a denser mesh (and a metal one layer thicker) or a wider sheet, the binding per atom of 12 clusters of four against free atoms moved by at most 0.09 eV (2%). Heaped less flat moved by at most 0.11 eV (10% of its mean size), but for one case whose new search missed the lowest heap, by 2.0 eV."], "members": [{"member": "4 atoms", "r²SCAN+rVV10": 2.03, "RPBE": 1.65, "PBEsol": 1.98}, {"member": "5 atoms", "r²SCAN+rVV10": 1.67, "RPBE": 1.27, "PBEsol": 1.45}, {"member": "6 atoms", "r²SCAN+rVV10": 1.56, "RPBE": 1.17, "PBEsol": 1.34}], "agreement": {"margin": 0.05, "all methods": {"on_each_member's_sign": {"agree": 3, "disagree": 0}, "on_each_pair's_order": {"agree": 3, "disagree": 0}}, "RPBE against r²SCAN+rVV10": {"on_each_member's_sign": {"agree": 3, "disagree": 0}, "on_each_pair's_order": {"agree": 3, "disagree": 0}, "mean_difference": -0.39, "mean_absolute_difference_as_percent_of_the_mean_size": 22.2, "mean_absolute_difference_in_changes_between_members_as_percent_of_their_mean_size": 4.3}, "PBEsol against r²SCAN+rVV10": {"on_each_member's_sign": {"agree": 3, "disagree": 0}, "on_each_pair's_order": {"agree": 3, "disagree": 0}, "mean_difference": -0.163, "mean_absolute_difference_as_percent_of_the_mean_size": 9.3, "mean_absolute_difference_in_changes_between_members_as_percent_of_their_mean_size": 36.2}}}]}